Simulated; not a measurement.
{"series": "Whole layers of V", "what_changes": "the substrate", "about": "These values are gathered from the members' own records, and the series may have further members that aren't given here. A pair of members is compared in the methods that have both. The methods disagree on it if two put it in opposite orders, each by more than any stated margin, and it's otherwise too close to tell if one is within that margin. Signs are counted likewise. A percentage is null where the mean size is within the margin. Agreement between methods doesn't show that they're right.", "quantities": [{"quantity": "layer 1's energy per atom over the bulk metal, in eV", "methods_and_checks": ["Slab DFT in our DFT code, on pseudomorphic layers in the face's smallest cell, whose stacking r²SCAN+rVV10 chose and each method relaxed (VASP's values are single points). A negative first layer wets. This method missed our own mark against measurements. In r²SCAN+rVV10 the first layer's sign gave the observed growth in 29 of 35 pairs, and wrongly said 'wets' in 1 and 'does not wet' in 5, while guessing that metals alone are wetted gets 29. Most of the latter misses are cobalt's. Real growth needn't be in equilibrium, and no nitride or carbide was among those pairs. On twelve of their own faces, metals' layers, which should be zero, were within 0.04 eV of it (about 1% of their cohesive energies). The smallest cell can hold a layer that isn't stable. "], "members": [{"member": "Al(100)", "note": "Its own record lists doubts.", "r²SCAN+rVV10": 0.78, "PBEsol": 0.99, "rev-vdW-DF2": 1.01, "RPBE": 0.82}, {"member": "Al(110)", "note": "Its own record lists doubts.", "r²SCAN+rVV10": 0.69, "PBEsol": 1.08, "rev-vdW-DF2": 1.07, "RPBE": 0.82}, {"member": "Al(111)", "note": "Its own record lists doubts.", "r²SCAN+rVV10": 0.8, "PBEsol": 1.04, "rev-vdW-DF2": 1.03, "RPBE": 0.84}, {"member": "Au(100)", "note": "Its own record lists doubts.", "r²SCAN+rVV10": 0.66, "PBEsol": 1.22, "rev-vdW-DF2": 1.18, "RPBE": 1.07}, {"member": "Au(110)", "note": "Its own record lists doubts.", "r²SCAN+rVV10": 0.5, "PBEsol": 1.01, "rev-vdW-DF2": 0.96, "RPBE": 0.92}, {"member": "Au(111)", "note": "Its own record lists doubts.", "r²SCAN+rVV10": 0.99, "PBEsol": 1.25, "rev-vdW-DF2": 1.23, "RPBE": 1.2}, {"member": "Co(0001)", "note": "Its own record lists doubts.", "r²SCAN+rVV10": 0.51, "PBEsol": 0.34, "rev-vdW-DF2": 0.36, "RPBE": 0.45}, {"member": "Cu(100)", "note": "Its own record lists doubts.", "r²SCAN+rVV10": 0.72, "PBEsol": 0.73, "rev-vdW-DF2": 0.78, "RPBE": 0.82}, {"member": "Cu(110)", "note": "Its own record lists doubts.", "r²SCAN+rVV10": 0.85, "PBEsol": 1.11, "rev-vdW-DF2": 1.16, "RPBE": 1.13}, {"member": "Cu(111)", "note": "Its own record lists doubts.", "r²SCAN+rVV10": 0.82, "PBEsol": 0.78, "rev-vdW-DF2": 0.8, "RPBE": 0.83}, {"member": "Fe(100)", "note": "Its own record lists doubts.", "r²SCAN+rVV10": -0.03, "PBEsol": -0.15, "rev-vdW-DF2": -0.09, "RPBE": -0.02}, {"member": "Fe(110)", "note": "Its own record lists doubts.", "r²SCAN+rVV10": 0.12, "PBEsol": -0.03, "rev-vdW-DF2": 0.0, "RPBE": 0.08}, {"member": "Hf(0001)", "note": "Its own record lists doubts.", "r²SCAN+rVV10": 0.44, "PBEsol": 0.95, "rev-vdW-DF2": 0.88, "RPBE": 0.65}, {"member": "Ir(100)", "note": "Its own record lists doubts.", "r²SCAN+rVV10": -0.72, "PBEsol": -0.43, "rev-vdW-DF2": -0.41, "RPBE": -0.39}, {"member": "Ir(110)", "note": "Its own record lists doubts.", "r²SCAN+rVV10": -1.4, "PBEsol": -1.11, "rev-vdW-DF2": -1.09, "RPBE": -1.05}, {"member": "Ir(111)", "note": "Its own record lists doubts.", "r²SCAN+rVV10": -0.33, "PBEsol": -0.21, "rev-vdW-DF2": -0.22, "RPBE": -0.19}, {"member": "Mg(0001)", "note": "Its own record lists doubts.", "r²SCAN+rVV10": 1.58, "PBEsol": 2.13, "rev-vdW-DF2": 2.02, "RPBE": 1.69}, {"member": "Mo(100)", "note": "Its own record lists doubts.", "r²SCAN+rVV10": -0.74, "PBEsol": -0.44, "rev-vdW-DF2": -0.43, "RPBE": -0.48}, {"member": "Mo(110)", "note": "Its own record lists doubts.", "r²SCAN+rVV10": -0.2, "PBEsol": -0.18, "rev-vdW-DF2": -0.18, "RPBE": -0.18}, {"member": "Nb(100)", "note": "Its own record lists doubts.", "r²SCAN+rVV10": 0.06, "PBEsol": 0.17, "rev-vdW-DF2": 0.17, "RPBE": 0.15}, {"member": "Nb(110)", "note": "Its own record lists doubts.", "r²SCAN+rVV10": 0.15, "PBEsol": 0.4, "rev-vdW-DF2": 0.37, "RPBE": 0.27}, {"member": "Ni(100)", "note": "Its own record lists doubts.", "r²SCAN+rVV10": 0.11, "PBEsol": 0.05, "rev-vdW-DF2": 0.09, "RPBE": 0.17}, {"member": "Ni(110)", "note": "Its own record lists doubts.", "r²SCAN+rVV10": 0.02, "PBEsol": -0.05, "rev-vdW-DF2": 0.01, "RPBE": 0.08}, {"member": "Ni(111)", "note": "Its own record lists doubts.", "r²SCAN+rVV10": 0.46, "PBEsol": 0.32, "rev-vdW-DF2": 0.32, "RPBE": 0.39}, {"member": "Os(0001)", "note": "Its own record lists doubts.", "r²SCAN+rVV10": -0.16, "PBEsol": -0.04, "rev-vdW-DF2": -0.04, "RPBE": -0.05}, {"member": "Pd(100)", "note": "Its own record lists doubts.", "r²SCAN+rVV10": 0.06, "PBEsol": 0.38, "rev-vdW-DF2": 0.42, "RPBE": 0.38}, {"member": "Pd(110)", "note": "Its own record lists doubts.", "r²SCAN+rVV10": -0.3, "PBEsol": -0.09, "rev-vdW-DF2": -0.07, "RPBE": 0.01}, {"member": "Pd(111)", "note": "Its own record lists doubts.", "r²SCAN+rVV10": 0.32, "PBEsol": 0.31, "rev-vdW-DF2": 0.33, "RPBE": 0.41}, {"member": "Pt(100)", "note": "Its own record lists doubts.", "r²SCAN+rVV10": -0.56, "PBEsol": -0.1, "rev-vdW-DF2": -0.08, "RPBE": -0.15}, {"member": "Pt(110)", "note": "Its own record lists doubts.", "r²SCAN+rVV10": -1.18, "PBEsol": -0.86, "rev-vdW-DF2": -0.84, "RPBE": -0.79}, {"member": "Pt(111)", "note": "Its own record lists doubts.", "r²SCAN+rVV10": -0.09, "PBEsol": 0.01, "rev-vdW-DF2": 0.01, "RPBE": 0.05}, {"member": "Re(0001)", "note": "Its own record lists doubts.", "r²SCAN+rVV10": 0.03, "PBEsol": 0.07, "rev-vdW-DF2": 0.06, "RPBE": 0.06}, {"member": "Rh(100)", "note": "Its own record lists doubts.", "r²SCAN+rVV10": -0.34, "PBEsol": -0.12, "rev-vdW-DF2": -0.1, "RPBE": -0.06}, {"member": "Rh(110)", "note": "Its own record lists doubts.", "r²SCAN+rVV10": -0.88, "PBEsol": -0.7, "rev-vdW-DF2": -0.69, "RPBE": -0.63}, {"member": "Rh(111)", "note": "Its own record lists doubts.", "r²SCAN+rVV10": -0.11, "PBEsol": -0.05, "rev-vdW-DF2": -0.05, "RPBE": 0.0}, {"member": "Ru(0001)", "note": "Its own record lists doubts.", "r²SCAN+rVV10": -0.01, "PBEsol": 0.09, "rev-vdW-DF2": 0.07, "RPBE": 0.09}, {"member": "Ta(100)", "note": "Its own record lists doubts.", "r²SCAN+rVV10": -0.05, "PBEsol": 0.03, "rev-vdW-DF2": 0.04, "RPBE": 0.01}, {"member": "Ta(110)", "note": "Its own record lists doubts.", "r²SCAN+rVV10": -0.05, "PBEsol": 0.25, "rev-vdW-DF2": 0.23, "RPBE": 0.12}, {"member": "Ti(0001)", "note": "Its own record lists doubts.", "r²SCAN+rVV10": 0.33, "PBEsol": 0.6, "rev-vdW-DF2": 0.56, "RPBE": 0.44}, {"member": "TiN(111), with a full layer of O in the places of the next N", "note": "Its own record lists doubts.", "r²SCAN+rVV10": 1.32, "PBEsol": 1.73, "rev-vdW-DF2": 1.55, "RPBE": 1.53}, {"member": "W(100)", "note": "Its own record lists doubts.", "r²SCAN+rVV10": -1.17, "PBEsol": -0.81, "rev-vdW-DF2": -0.77, "RPBE": -0.87}, {"member": "W(110)", "note": "Its own record lists doubts.", "r²SCAN+rVV10": -0.38, "PBEsol": -0.32, "rev-vdW-DF2": -0.31, "RPBE": -0.33}, {"member": "Zn(0001)", "note": "Its own record lists doubts.", "r²SCAN+rVV10": 1.15, "PBEsol": 1.14, "rev-vdW-DF2": 1.17, "RPBE": 1.15}, {"member": "bare MgO(100)", "note": "Its own record lists doubts.", "r²SCAN+rVV10": 1.69, "PBEsol": 2.5, "rev-vdW-DF2": 2.38}, {"member": "bare TaC(100)", "note": "Its own record lists doubts.", "r²SCAN+rVV10": 0.68, "PBEsol": 0.93, "rev-vdW-DF2": 0.89, "RPBE": 0.84}, {"member": "bare TiC(100)", "note": "Its own record lists doubts.", "r²SCAN+rVV10": 0.73, "PBEsol": 1.05, "rev-vdW-DF2": 0.99, "RPBE": 0.92}, {"member": "bare TiN(100)", "note": "Its own record lists doubts.", "r²SCAN+rVV10": 0.87, "PBEsol": 1.16, "rev-vdW-DF2": 1.12, "RPBE": 1.13}, {"member": "bare TiN(111), ending in Ti", "note": "Its own record lists doubts.", "r²SCAN+rVV10": 0.22, "PBEsol": 0.66, "rev-vdW-DF2": 0.55, "RPBE": 0.39}, {"member": "bare WC(0001), ending in W", "note": "Its own record lists doubts.", "r²SCAN+rVV10": 0.02, "PBEsol": 0.43, "rev-vdW-DF2": 0.38, "RPBE": 0.28}, {"member": "bare ZrN(100)", "note": "Its own record lists doubts.", "r²SCAN+rVV10": 0.96, "PBEsol": 1.39, "rev-vdW-DF2": 1.31, "RPBE": 1.26}, {"member": "bare cubic TaN(100)", "note": "Its own record lists doubts.", "r²SCAN+rVV10": 0.16, "PBEsol": 0.65, "rev-vdW-DF2": 0.59, "RPBE": 0.56}, {"member": "bare θ-TaN(0001), ending in Ta", "note": "Its own record lists doubts.", "r²SCAN+rVV10": -0.03, "PBEsol": 0.26, "rev-vdW-DF2": 0.21, "RPBE": 0.22}, {"member": "fcc Co(100)", "note": "Its own record lists doubts.", "r²SCAN+rVV10": 0.3, "PBEsol": 0.04, "rev-vdW-DF2": 0.09, "RPBE": 0.2}, {"member": "fcc Co(110)", "note": "Its own record lists doubts.", "r²SCAN+rVV10": 0.16, "PBEsol": -0.06, "rev-vdW-DF2": 0.01, "RPBE": 0.12}, {"member": "fcc Co(111)", "note": "Its own record lists doubts.", "r²SCAN+rVV10": 0.46, "PBEsol": 0.37, "rev-vdW-DF2": 0.38, "RPBE": 0.46}, {"member": "monolayer MoS₂", "note": "Its own record lists doubts.", "r²SCAN+rVV10": 1.49, "PBEsol": 1.48, "rev-vdW-DF2": 1.57}, {"member": "monolayer WS₂", "note": "Its own record lists doubts.", "r²SCAN+rVV10": 1.78, "PBEsol": 1.74, "rev-vdW-DF2": 1.84}, {"member": "monolayer h-BN", "note": "Its own record lists doubts.", "r²SCAN+rVV10": 1.5, "PBEsol": 1.28, "rev-vdW-DF2": 1.34}], "agreement": {"margin": 0.04, "PBEsol against r²SCAN+rVV10": {"on_each_member's_sign": {"agree": 45, "disagree": 2, "too_close_to_tell": 11}, "on_each_pair's_order": {"agree": 1440, "disagree": 98, "too_close_to_tell": 115}, "mean_difference": 0.183, "mean_absolute_difference_as_percent_of_the_mean_size": 41.6, "mean_absolute_difference_in_changes_between_members_as_percent_of_their_mean_size": 33.1}, "rev-vdW-DF2 against r²SCAN+rVV10": {"on_each_member's_sign": {"agree": 46, "disagree": 1, "too_close_to_tell": 11}, "on_each_pair's_order": {"agree": 1457, "disagree": 79, "too_close_to_tell": 117}, "mean_difference": 0.179, "mean_absolute_difference_as_percent_of_the_mean_size": 38.0, "mean_absolute_difference_in_changes_between_members_as_percent_of_their_mean_size": 28.3}, "RPBE against r²SCAN+rVV10": {"on_each_member's_sign": {"agree": 43, "disagree": 2, "too_close_to_tell": 9}, "on_each_pair's_order": {"agree": 1266, "disagree": 50, "too_close_to_tell": 115}, "mean_difference": 0.158, "mean_absolute_difference_as_percent_of_the_mean_size": 34.2, "mean_absolute_difference_in_changes_between_members_as_percent_of_their_mean_size": 22.8}}}, {"quantity": "layer 2's energy per atom over the bulk metal, in eV", "methods_and_checks": ["Slab DFT in our DFT code, on pseudomorphic layers in the face's smallest cell, whose stacking r²SCAN+rVV10 chose and each method relaxed (VASP's values are single points). A negative first layer wets. This method missed our own mark against measurements. In r²SCAN+rVV10 the first layer's sign gave the observed growth in 29 of 35 pairs, and wrongly said 'wets' in 1 and 'does not wet' in 5, while guessing that metals alone are wetted gets 29. Most of the latter misses are cobalt's. Real growth needn't be in equilibrium, and no nitride or carbide was among those pairs. On twelve of their own faces, metals' layers, which should be zero, were within 0.04 eV of it (about 1% of their cohesive energies). The smallest cell can hold a layer that isn't stable. "], "members": [{"member": "Al(100)", "note": "Its own record lists doubts.", "r²SCAN+rVV10": 0.03, "PBEsol": -0.14, "rev-vdW-DF2": -0.16, "RPBE": -0.1}, {"member": "Al(110)", "note": "Its own record lists doubts.", "r²SCAN+rVV10": 0.25, "PBEsol": 0.38, "rev-vdW-DF2": 0.4, "RPBE": 0.28}, {"member": "Al(111)", "note": "Its own record lists doubts.", "r²SCAN+rVV10": -0.12, "PBEsol": -0.21, "rev-vdW-DF2": -0.22, "RPBE": -0.17}, {"member": "Au(100)", "note": "Its own record lists doubts.", "r²SCAN+rVV10": 0.11, "PBEsol": -0.34, "rev-vdW-DF2": -0.3, "RPBE": -0.09}, {"member": "Au(110)", "note": "Its own record lists doubts.", "r²SCAN+rVV10": 0.7, "PBEsol": 0.4, "rev-vdW-DF2": 0.44, "RPBE": 0.84}, {"member": "Au(111)", "note": "Its own record lists doubts.", "r²SCAN+rVV10": -0.27, "PBEsol": -0.35, "rev-vdW-DF2": -0.34, "RPBE": -0.28}, {"member": "Co(0001)", "note": "Its own record lists doubts.", "r²SCAN+rVV10": 0.2, "PBEsol": 0.17, "rev-vdW-DF2": 0.15, "RPBE": 0.16}, {"member": "Cu(100)", "note": "Its own record lists doubts.", "r²SCAN+rVV10": -0.25, "PBEsol": -0.23, "rev-vdW-DF2": -0.23, "RPBE": -0.23}, {"member": "Cu(110)", "note": "Its own record lists doubts.", "r²SCAN+rVV10": 0.03, "PBEsol": -0.09, "rev-vdW-DF2": -0.08, "RPBE": -0.03}, {"member": "Cu(111)", "note": "Its own record lists doubts.", "r²SCAN+rVV10": 0.07, "PBEsol": 0.06, "rev-vdW-DF2": 0.02, "RPBE": -0.01}, {"member": "Fe(100)", "note": "Its own record lists doubts.", "r²SCAN+rVV10": -0.03, "PBEsol": -0.06, "rev-vdW-DF2": -0.05, "RPBE": 0.01}, {"member": "Fe(110)", "note": "Its own record lists doubts.", "r²SCAN+rVV10": -0.09, "PBEsol": -0.12, "rev-vdW-DF2": -0.12, "RPBE": -0.09}, {"member": "Hf(0001)", "note": "Its own record lists doubts.", "r²SCAN+rVV10": 0.35, "PBEsol": 0.3, "rev-vdW-DF2": 0.29, "RPBE": 0.35}, {"member": "Ir(100)", "note": "Its own record lists doubts.", "r²SCAN+rVV10": -0.03, "PBEsol": -0.06, "rev-vdW-DF2": -0.08, "RPBE": -0.06}, {"member": "Ir(110)", "note": "Its own record lists doubts.", "r²SCAN+rVV10": 0.38, "PBEsol": 0.35, "rev-vdW-DF2": 0.34, "RPBE": 0.36}, {"member": "Ir(111)", "note": "Its own record lists doubts.", "r²SCAN+rVV10": -0.14, "PBEsol": -0.13, "rev-vdW-DF2": -0.15, "RPBE": -0.12}, {"member": "Mg(0001)", "note": "Its own record lists doubts.", "r²SCAN+rVV10": 0.09, "PBEsol": -0.19, "rev-vdW-DF2": -0.05, "RPBE": 0.02}, {"member": "Mo(100)", "note": "Its own record lists doubts.", "r²SCAN+rVV10": 0.03, "PBEsol": 0.0, "rev-vdW-DF2": -0.01, "RPBE": 0.0}, {"member": "Mo(110)", "note": "Its own record lists doubts.", "r²SCAN+rVV10": -0.17, "PBEsol": -0.09, "rev-vdW-DF2": -0.1, "RPBE": -0.09}, {"member": "Nb(100)", "note": "Its own record lists doubts.", "r²SCAN+rVV10": 0.06, "PBEsol": 0.22, "rev-vdW-DF2": 0.2, "RPBE": 0.16}, {"member": "Nb(110)", "note": "Its own record lists doubts.", "r²SCAN+rVV10": 0.02, "PBEsol": -0.03, "rev-vdW-DF2": -0.04, "RPBE": 0.02}, {"member": "Ni(100)", "note": "Its own record lists doubts.", "r²SCAN+rVV10": -0.22, "PBEsol": -0.21, "rev-vdW-DF2": -0.21, "RPBE": -0.2}, {"member": "Ni(110)", "note": "Its own record lists doubts.", "r²SCAN+rVV10": 0.12, "PBEsol": 0.12, "rev-vdW-DF2": 0.1, "RPBE": 0.15}, {"member": "Ni(111)", "note": "Its own record lists doubts.", "r²SCAN+rVV10": 0.2, "PBEsol": 0.17, "rev-vdW-DF2": 0.14, "RPBE": 0.13}, {"member": "Os(0001)", "note": "Its own record lists doubts.", "r²SCAN+rVV10": -0.12, "PBEsol": -0.13, "rev-vdW-DF2": -0.15, "RPBE": -0.11}, {"member": "Pd(100)", "note": "Its own record lists doubts.", "r²SCAN+rVV10": -0.11, "PBEsol": -0.33, "rev-vdW-DF2": -0.37, "RPBE": -0.21}, {"member": "Pd(110)", "note": "Its own record lists doubts.", "r²SCAN+rVV10": 0.32, "PBEsol": 0.49, "rev-vdW-DF2": 0.49, "RPBE": 0.48}, {"member": "Pd(111)", "note": "Its own record lists doubts.", "r²SCAN+rVV10": -0.25, "PBEsol": -0.21, "rev-vdW-DF2": -0.22, "RPBE": -0.21}, {"member": "Pt(100)", "note": "Its own record lists doubts.", "r²SCAN+rVV10": -0.04, "PBEsol": -0.2, "rev-vdW-DF2": -0.22, "RPBE": -0.11}, {"member": "Pt(110)", "note": "Its own record lists doubts.", "r²SCAN+rVV10": 0.44, "PBEsol": 0.6, "rev-vdW-DF2": 0.61, "RPBE": 0.58}, {"member": "Pt(111)", "note": "Its own record lists doubts.", "r²SCAN+rVV10": -0.25, "PBEsol": -0.19, "rev-vdW-DF2": -0.2, "RPBE": -0.19}, {"member": "Re(0001)", "note": "Its own record lists doubts.", "r²SCAN+rVV10": -0.11, "PBEsol": -0.07, "rev-vdW-DF2": -0.07, "RPBE": -0.05}, {"member": "Rh(100)", "note": "Its own record lists doubts.", "r²SCAN+rVV10": -0.06, "PBEsol": -0.13, "rev-vdW-DF2": -0.15, "RPBE": -0.12}, {"member": "Rh(110)", "note": "Its own record lists doubts.", "r²SCAN+rVV10": 0.4, "PBEsol": 0.42, "rev-vdW-DF2": 0.41, "RPBE": 0.43}, {"member": "Rh(111)", "note": "Its own record lists doubts.", "r²SCAN+rVV10": -0.14, "PBEsol": -0.15, "rev-vdW-DF2": -0.16, "RPBE": -0.13}, {"member": "Ru(0001)", "note": "Its own record lists doubts.", "r²SCAN+rVV10": -0.1, "PBEsol": -0.14, "rev-vdW-DF2": -0.15, "RPBE": -0.11}, {"member": "Ta(100)", "note": "Its own record lists doubts.", "r²SCAN+rVV10": -0.03, "PBEsol": 0.2, "rev-vdW-DF2": 0.17, "RPBE": 0.14}, {"member": "Ta(110)", "note": "Its own record lists doubts.", "r²SCAN+rVV10": 0.05, "PBEsol": 0.0, "rev-vdW-DF2": -0.01, "RPBE": 0.05}, {"member": "Ti(0001)", "note": "Its own record lists doubts.", "r²SCAN+rVV10": 0.14, "PBEsol": -0.1, "rev-vdW-DF2": -0.08, "RPBE": 0.06}, {"member": "TiN(111), with a full layer of O in the places of the next N", "note": "Its own record lists doubts.", "r²SCAN+rVV10": -0.17, "PBEsol": -0.24, "rev-vdW-DF2": -0.22, "RPBE": -0.13}, {"member": "W(100)", "note": "Its own record lists doubts.", "r²SCAN+rVV10": -0.03, "PBEsol": -0.06, "rev-vdW-DF2": -0.07, "RPBE": -0.06}, {"member": "W(110)", "note": "Its own record lists doubts.", "r²SCAN+rVV10": -0.18, "PBEsol": -0.09, "rev-vdW-DF2": -0.1, "RPBE": -0.09}, {"member": "Zn(0001)", "note": "Its own record lists doubts.", "r²SCAN+rVV10": 0.02, "PBEsol": -0.02, "rev-vdW-DF2": -0.05, "RPBE": -0.08}, {"member": "bare MgO(100)", "note": "Its own record lists doubts.", "r²SCAN+rVV10": 0.08, "PBEsol": -0.52, "rev-vdW-DF2": -0.42}, {"member": "bare TaC(100)", "note": "Its own record lists doubts.", "r²SCAN+rVV10": -0.45, "PBEsol": -0.63, "rev-vdW-DF2": -0.62, "RPBE": -0.52}, {"member": "bare TiC(100)", "note": "Its own record lists doubts.", "r²SCAN+rVV10": -0.17, "PBEsol": -0.39, "rev-vdW-DF2": -0.38, "RPBE": -0.26}, {"member": "bare TiN(100)", "note": "Its own record lists doubts.", "r²SCAN+rVV10": -0.28, "PBEsol": -0.52, "rev-vdW-DF2": -0.5, "RPBE": -0.38}, {"member": "bare TiN(111), ending in Ti", "note": "Its own record lists doubts.", "r²SCAN+rVV10": 0.15, "PBEsol": -0.15, "rev-vdW-DF2": -0.13, "RPBE": 0.01}, {"member": "bare WC(0001), ending in W", "note": "Its own record lists doubts.", "r²SCAN+rVV10": -0.03, "PBEsol": -0.26, "rev-vdW-DF2": -0.27, "RPBE": -0.19}, {"member": "bare ZrN(100)", "note": "Its own record lists doubts.", "r²SCAN+rVV10": -0.38, "PBEsol": -0.63, "rev-vdW-DF2": -0.65, "RPBE": -0.59}, {"member": "bare cubic TaN(100)", "note": "Its own record lists doubts.", "r²SCAN+rVV10": -0.37, "PBEsol": -0.64, "rev-vdW-DF2": -0.62, "RPBE": -0.52}, {"member": "bare θ-TaN(0001), ending in Ta", "note": "Its own record lists doubts.", "r²SCAN+rVV10": -0.04, "PBEsol": -0.11, "rev-vdW-DF2": -0.09, "RPBE": -0.14}, {"member": "fcc Co(100)", "note": "Its own record lists doubts.", "r²SCAN+rVV10": -0.19, "PBEsol": -0.14, "rev-vdW-DF2": -0.15, "RPBE": -0.15}, {"member": "fcc Co(110)", "note": "Its own record lists doubts.", "r²SCAN+rVV10": 0.15, "PBEsol": 0.25, "rev-vdW-DF2": 0.23, "RPBE": 0.25}, {"member": "fcc Co(111)", "note": "Its own record lists doubts.", "r²SCAN+rVV10": 0.16, "PBEsol": 0.18, "rev-vdW-DF2": 0.16, "RPBE": 0.16}, {"member": "monolayer MoS₂", "note": "Its own record lists doubts.", "r²SCAN+rVV10": 0.05, "PBEsol": 0.39, "rev-vdW-DF2": 0.28}, {"member": "monolayer WS₂", "note": "Its own record lists doubts.", "r²SCAN+rVV10": 0.03, "PBEsol": 0.37, "rev-vdW-DF2": 0.25}, {"member": "monolayer h-BN", "note": "Its own record lists doubts.", "r²SCAN+rVV10": 0.43, "PBEsol": 0.4, "rev-vdW-DF2": 0.4}], "agreement": {"margin": 0.04, "PBEsol against r²SCAN+rVV10": {"on_each_member's_sign": {"agree": 39, "disagree": 5, "too_close_to_tell": 14}, "on_each_pair's_order": {"agree": 1155, "disagree": 187, "too_close_to_tell": 311}, "mean_difference": -0.0529, "mean_absolute_difference_as_percent_of_the_mean_size": 73.0, "mean_absolute_difference_in_changes_between_members_as_percent_of_their_mean_size": 73.4}, "rev-vdW-DF2 against r²SCAN+rVV10": {"on_each_member's_sign": {"agree": 38, "disagree": 5, "too_close_to_tell": 15}, "on_each_pair's_order": {"agree": 1190, "disagree": 167, "too_close_to_tell": 296}, "mean_difference": -0.0578, "mean_absolute_difference_as_percent_of_the_mean_size": 68.5, "mean_absolute_difference_in_changes_between_members_as_percent_of_their_mean_size": 65.2}, "RPBE against r²SCAN+rVV10": {"on_each_member's_sign": {"agree": 38, "disagree": 1, "too_close_to_tell": 15}, "on_each_pair's_order": {"agree": 1095, "disagree": 51, "too_close_to_tell": 285}, "mean_difference": -0.0154, "mean_absolute_difference_as_percent_of_the_mean_size": 39.7, "mean_absolute_difference_in_changes_between_members_as_percent_of_their_mean_size": 39.6}}}, {"quantity": "the first layer buried under the substrate's top one, over lying on it, in eV per atom", "methods_and_checks": ["Slab DFT in our DFT code, on pseudomorphic layers in the face's smallest cell, whose stacking r²SCAN+rVV10 chose and each method relaxed (VASP's values are single points). A negative first layer wets. This method missed our own mark against measurements. In r²SCAN+rVV10 the first layer's sign gave the observed growth in 29 of 35 pairs, and wrongly said 'wets' in 1 and 'does not wet' in 5, while guessing that metals alone are wetted gets 29. Most of the latter misses are cobalt's. Real growth needn't be in equilibrium, and no nitride or carbide was among those pairs. On twelve of their own faces, metals' layers, which should be zero, were within 0.04 eV of it (about 1% of their cohesive energies). The smallest cell can hold a layer that isn't stable. "], "members": [{"member": "Al(100)", "note": "Its own record lists doubts.", "r²SCAN+rVV10": -1.01, "PBEsol": -1.1, "rev-vdW-DF2": -1.11, "RPBE": -0.97}, {"member": "Al(110)", "note": "Its own record lists doubts.", "r²SCAN+rVV10": -0.98, "PBEsol": -1.23, "rev-vdW-DF2": -1.2, "RPBE": -1.04}, {"member": "Al(111)", "note": "Its own record lists doubts.", "r²SCAN+rVV10": -1.03, "PBEsol": -1.15, "rev-vdW-DF2": -1.13, "RPBE": -1.0, "r²SCAN+rVV10 in VASP": -1.02}, {"member": "Au(100)", "note": "Its own record lists doubts.", "r²SCAN+rVV10": -0.97, "PBEsol": -1.26, "rev-vdW-DF2": -1.18, "RPBE": -1.15}, {"member": "Au(110)", "note": "Its own record lists doubts.", "r²SCAN+rVV10": -0.43, "PBEsol": -0.51, "rev-vdW-DF2": -0.51, "RPBE": -0.58}, {"member": "Au(111)", "note": "Its own record lists doubts.", "r²SCAN+rVV10": -0.75, "PBEsol": -0.95, "rev-vdW-DF2": -0.91, "RPBE": -0.87}, {"member": "Co(0001)", "note": "Its own record lists doubts.", "r²SCAN+rVV10": -0.17, "PBEsol": -0.33, "rev-vdW-DF2": -0.34, "RPBE": -0.3}, {"member": "Cu(100)", "note": "Its own record lists doubts.", "r²SCAN+rVV10": -0.4, "PBEsol": -0.44, "rev-vdW-DF2": -0.48, "RPBE": -0.51}, {"member": "Cu(110)", "note": "Its own record lists doubts.", "r²SCAN+rVV10": -0.25, "PBEsol": -0.51, "rev-vdW-DF2": -0.54, "RPBE": -0.48}, {"member": "Cu(111)", "note": "Its own record lists doubts.", "r²SCAN+rVV10": -0.35, "PBEsol": -0.35, "rev-vdW-DF2": -0.39, "RPBE": -0.41}, {"member": "Fe(100)", "note": "Its own record lists doubts.", "r²SCAN+rVV10": 0.02, "PBEsol": -0.21, "rev-vdW-DF2": -0.22, "RPBE": -0.16}, {"member": "Fe(110)", "note": "Its own record lists doubts.", "r²SCAN+rVV10": -0.14, "PBEsol": -0.24, "rev-vdW-DF2": -0.26, "RPBE": -0.25}, {"member": "Hf(0001)", "note": "Its own record lists doubts.", "r²SCAN+rVV10": 0.06, "PBEsol": -0.22, "rev-vdW-DF2": -0.19, "RPBE": -0.05}, {"member": "Ir(100)", "note": "Its own record lists doubts.", "r²SCAN+rVV10": -0.85, "PBEsol": -1.0, "rev-vdW-DF2": -1.05, "RPBE": -1.06}, {"member": "Ir(110)", "note": "Its own record lists doubts.", "r²SCAN+rVV10": -0.04, "PBEsol": -0.18, "rev-vdW-DF2": -0.24, "RPBE": -0.24}, {"member": "Ir(111)", "note": "Its own record lists doubts.", "r²SCAN+rVV10": -1.14, "PBEsol": -1.14, "rev-vdW-DF2": -1.16, "RPBE": -1.17}, {"member": "Mg(0001)", "note": "Its own record lists doubts.", "r²SCAN+rVV10": -0.41, "PBEsol": -0.53, "rev-vdW-DF2": -0.51, "RPBE": -0.41}, {"member": "Mo(100)", "note": "Its own record lists doubts.", "r²SCAN+rVV10": 0.43, "PBEsol": 0.23, "rev-vdW-DF2": 0.21, "RPBE": 0.28}, {"member": "Mo(110)", "note": "Its own record lists doubts.", "r²SCAN+rVV10": -0.18, "PBEsol": -0.17, "rev-vdW-DF2": -0.17, "RPBE": -0.16}, {"member": "Nb(100)", "note": "Its own record lists doubts.", "r²SCAN+rVV10": 0.01, "PBEsol": -0.09, "rev-vdW-DF2": -0.1, "RPBE": -0.07}, {"member": "Nb(110)", "note": "Its own record lists doubts.", "r²SCAN+rVV10": -0.04, "PBEsol": -0.27, "rev-vdW-DF2": -0.25, "RPBE": -0.17}, {"member": "Ni(100)", "note": "Its own record lists doubts.", "r²SCAN+rVV10": -0.52, "PBEsol": -0.59, "rev-vdW-DF2": -0.63, "RPBE": -0.65}, {"member": "Ni(110)", "note": "Its own record lists doubts.", "r²SCAN+rVV10": -0.32, "PBEsol": -0.45, "rev-vdW-DF2": -0.5, "RPBE": -0.47}, {"member": "Ni(111)", "note": "Its own record lists doubts.", "r²SCAN+rVV10": -0.51, "PBEsol": -0.56, "rev-vdW-DF2": -0.58, "RPBE": -0.59}, {"member": "Os(0001)", "note": "Its own record lists doubts.", "r²SCAN+rVV10": -0.37, "PBEsol": -0.4, "rev-vdW-DF2": -0.43, "RPBE": -0.43}, {"member": "Pd(100)", "note": "Its own record lists doubts.", "r²SCAN+rVV10": -1.08, "PBEsol": -1.45, "rev-vdW-DF2": -1.45, "RPBE": -1.33}, {"member": "Pd(110)", "note": "Its own record lists doubts.", "r²SCAN+rVV10": -0.53, "PBEsol": -0.69, "rev-vdW-DF2": -0.67, "RPBE": -0.68}, {"member": "Pd(111)", "note": "Its own record lists doubts.", "r²SCAN+rVV10": -1.11, "PBEsol": -1.18, "rev-vdW-DF2": -1.16, "RPBE": -1.17}, {"member": "Pt(100)", "note": "Its own record lists doubts.", "r²SCAN+rVV10": -1.45, "PBEsol": -1.8, "rev-vdW-DF2": -1.79, "RPBE": -1.69}, {"member": "Pt(110)", "note": "Its own record lists doubts.", "r²SCAN+rVV10": -0.42, "PBEsol": -0.55, "rev-vdW-DF2": -0.56, "RPBE": -0.57}, {"member": "Pt(111)", "note": "Its own record lists doubts.", "r²SCAN+rVV10": -1.46, "PBEsol": -1.48, "rev-vdW-DF2": -1.47, "RPBE": -1.48}, {"member": "Re(0001)", "note": "Its own record lists doubts.", "r²SCAN+rVV10": -0.17, "PBEsol": -0.11, "rev-vdW-DF2": -0.12, "RPBE": -0.13}, {"member": "Rh(100)", "note": "Its own record lists doubts.", "r²SCAN+rVV10": -1.0, "PBEsol": -1.12, "rev-vdW-DF2": -1.15, "RPBE": -1.18}, {"member": "Rh(110)", "note": "Its own record lists doubts.", "r²SCAN+rVV10": -0.3, "PBEsol": -0.42, "rev-vdW-DF2": -0.45, "RPBE": -0.47}, {"member": "Rh(111)", "note": "Its own record lists doubts.", "r²SCAN+rVV10": -1.12, "PBEsol": -1.11, "rev-vdW-DF2": -1.11, "RPBE": -1.13}, {"member": "Ru(0001)", "note": "Its own record lists doubts.", "r²SCAN+rVV10": -0.5, "PBEsol": -0.5, "rev-vdW-DF2": -0.52, "RPBE": -0.54}, {"member": "Ta(100)", "note": "Its own record lists doubts.", "r²SCAN+rVV10": 0.09, "PBEsol": 0.02, "rev-vdW-DF2": -0.01, "RPBE": 0.04}, {"member": "Ta(110)", "note": "Its own record lists doubts.", "r²SCAN+rVV10": 0.18, "PBEsol": -0.11, "rev-vdW-DF2": -0.1, "RPBE": 0.01}, {"member": "Ti(0001)", "note": "Its own record lists doubts.", "r²SCAN+rVV10": -0.01, "PBEsol": -0.31, "rev-vdW-DF2": -0.28, "RPBE": -0.07}, {"member": "W(100)", "note": "Its own record lists doubts.", "r²SCAN+rVV10": 0.91, "PBEsol": 0.61, "rev-vdW-DF2": 0.56, "RPBE": 0.68}, {"member": "W(110)", "note": "Its own record lists doubts.", "r²SCAN+rVV10": 0.06, "PBEsol": 0.03, "rev-vdW-DF2": 0.02, "RPBE": 0.04}, {"member": "Zn(0001)", "note": "Its own record lists doubts.", "r²SCAN+rVV10": -0.61, "PBEsol": -0.6, "rev-vdW-DF2": -0.6, "RPBE": -0.59}, {"member": "fcc Co(100)", "note": "Its own record lists doubts.", "r²SCAN+rVV10": -0.26, "PBEsol": -0.23, "rev-vdW-DF2": -0.27, "RPBE": -0.29}, {"member": "fcc Co(110)", "note": "Its own record lists doubts.", "r²SCAN+rVV10": 0.04, "PBEsol": -0.07, "rev-vdW-DF2": -0.12, "RPBE": -0.09}, {"member": "fcc Co(111)", "note": "Its own record lists doubts.", "r²SCAN+rVV10": -0.19, "PBEsol": -0.35, "rev-vdW-DF2": -0.35, "RPBE": -0.31}], "agreement": {"margin": 0.04, "PBEsol against r²SCAN+rVV10": {"on_each_member's_sign": {"agree": 35, "disagree": 2, "too_close_to_tell": 8}, "on_each_pair's_order": {"agree": 857, "disagree": 33, "too_close_to_tell": 100}, "mean_difference": -0.129, "mean_absolute_difference_as_percent_of_the_mean_size": 26.4, "mean_absolute_difference_in_changes_between_members_as_percent_of_their_mean_size": 22.4}, "rev-vdW-DF2 against r²SCAN+rVV10": {"on_each_member's_sign": {"agree": 35, "disagree": 2, "too_close_to_tell": 8}, "on_each_pair's_order": {"agree": 858, "disagree": 26, "too_close_to_tell": 106}, "mean_difference": -0.138, "mean_absolute_difference_as_percent_of_the_mean_size": 27.8, "mean_absolute_difference_in_changes_between_members_as_percent_of_their_mean_size": 21.0}, "RPBE against r²SCAN+rVV10": {"on_each_member's_sign": {"agree": 35, "disagree": 1, "too_close_to_tell": 9}, "on_each_pair's_order": {"agree": 880, "disagree": 15, "too_close_to_tell": 95}, "mean_difference": -0.102, "mean_absolute_difference_as_percent_of_the_mean_size": 21.4, "mean_absolute_difference_in_changes_between_members_as_percent_of_their_mean_size": 16.4}}}]}